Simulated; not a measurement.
{"material": "Fm-3m LaSe(100) on P-42₁m BaSe₃(100)", "family": "metals on semiconductors and insulators", "design": {"substrate": "BaSe3", "film": "LaSe", "fit": 1}, "method": "One abrupt interface between two stoichiometric slabs in vacuum, at 0 K, with the film strained to the substrate. Indices are on the axes of each space group's standard setting. Each crystal was relaxed beforehand in r²SCAN+rVV10 in VASP. The learned potential PET-MAD ranked its faces and endings, and with D3 chose the arrangement, and but for magnetic metals and some other magnets set the film's thinning and inner displacements and each slab's far face, which DFT holds as they are. r²SCAN+rVV10 in our DFT code (PAW, 480 eV, dipole correction) relaxed up to 6 Å on each side of the interface, and the same atoms of each slab alone, for up to three pairs of endings. The values are those of the pair with the highest work of separation less the cost of its two cuts, which is the potential's less what the bare slabs gain in DFT. Band edges are those of the unstrained bulk crystals in HSE06, plus any spin–orbit shift from r²SCAN in VASP, lined up by the atoms' potentials in each slab's middle, and followed to the interface along any field there.", "check_against_measurements": {"summary": "The barriers were compared with published measurements on 249 pairs, whatever face was measured and with a pair's two barriers related by its measured gap, and were 0.45 eV off for electrons and 0.53 for holes (root mean square), with the largest misses on wide gaps. Their differences between two substrates under one metal beat predicting none, though for electrons only narrowly without the gaps of over 5 eV, but those between two metals on one substrate didn't: they were 0.44 eV off against 0.38, though 70% of those measured at 0.2 eV or more had the right sign. The works were compared with those of 62 pairs, mostly from liquid drops on ceramics or glass and then raised by 28% (the median by which the solid metals' calculated surface energies exceed their liquids' measured surface tensions), and were 0.76 J/m² too high on average, most of all on nitrides, SiC and diamond, and their differences were worse than predicting none (1.04 against 0.54 J/m²). The dipole is unchecked. Where two metals' barriers were calculated to differ by 0.65 eV or more, the measured difference was typically a third of that, so a ranking of metals is the calculation's, and may not hold in real contacts. The 25 electron barriers that were calculated at 0.6 eV or less, with 1.5 eV or more for holes, were 0.5 eV too low on average. About a fifth of the library was added after this comparison: most of its magnets, ordered alloys and semimetals, every crystal of over 24 atoms, and those with Pr, Nd or a noble gas. Eleven electron barriers with those metals, seven of them Cr's, were then 0.77 eV off, or 0.43 without Cr on BN, which was 2.2 eV too low. Three more were stopped unfinished.", "properties": {"electron barrier": {"bar": "missed, with an error in a change of substrate of 0.63 eV, against a bar of 0.40 and 1.31 for predicting no change", "least_change_taken_as_resolved": "0.65 eV"}, "hole barrier": {"bar": "missed, with an error in a change of substrate of 0.80 eV, against a bar of 0.40 and 1.71 for predicting no change", "least_change_taken_as_resolved": "0.8 eV"}}, "failed": {"a barrier's change between two metals on one substrate": "an error of 0.44 eV, against a bar of 0.40 and 0.38 for predicting no change", "work of separation": "an error in a change of 1.04 J/m², against a bar of 0.45 and 0.54 for predicting no change"}}, "known_limit": "Against measurements of liquid metals on crystals with a gap, this method's works of separation did worse than predicting no change. They are those of ideal, clean faces, and can be many times the measured ones, above all on diamond, SiC and nitrides.", "warnings": ["Nothing tests how far the two crystals would react in time, or whether this interface could be grown. Other faces, endings or oxygen contents can give very different values."], "caution": "Some of these results are doubtful; see the notes after them.", "substrate": {"formula": "BaSe3", "space_group": "P-42_1m", "lattice_lengths_A": [7.308, 7.308, 4.229], "face": "(100)", "cells_in_the_ending": 1, "outer_planes_before_relaxing": "Se, BaSe at 1.4 Å, Se at 2.8 Å", "on_the_relaxed_bare_face": "each element's outermost atom lies at a depth of 0.0 Å for Se and 1.7 Å for Ba", "hse06_gap_eV": 1.86, "r2scan_rvv10_gap_without_spin_orbit_coupling_eV": 1.33, "spin_orbit_coupling_included": true, "bare_ionisation_energy_eV": 5.93, "bare_electron_affinity_eV": 4.08}, "film": {"formula": "LaSe", "space_group": "Fm-3m", "lattice_lengths_A": [6.083, 6.083, 6.083], "face": "(100)", "cells_in_the_ending": 1, "outer_planes_before_relaxing": "LaSe, LaSe at 3.0 Å", "on_the_relaxed_bare_face": "each element's outermost atom lies at a depth of 0.0 Å for Se and 0.3 Å for La", "note": "The lattice lengths are the unstrained crystal's, and the bare levels the strained film's.", "bare_work_function_eV": 2.31}, "fit": "5 cells of LaSe(100) on 3 of BaSe₃(100), with [011] along [001], in 92.7 Å² and 124 atoms; the film is strained by +1.9% and −1.7% in the plane and +0.2% along its normal", "values": {"electron_barrier_eV": 1.16, "hole_barrier_eV": 0.7, "work_of_separation_J_per_m2": 2.05, "shortest_distance_across_A": 2.81, "interface_dipole_eV": -2.93}, "standard_errors": {}, "definitions": {"electron_barrier_eV": "The substrate's conduction edge less the Fermi level.", "hole_barrier_eV": "The Fermi level less the substrate's valence edge.", "work_of_separation_J_per_m2": "The energy to part the interface into two relaxed slabs, with the film still strained.", "shortest_distance_across_A": "The shortest distance between an atom of the substrate and one of the film.", "interface_dipole_eV": "How far joining raises the film's levels against the substrate's, from where a common vacuum level puts them."}, "search": ["the learned potential PET-MAD, with D3's dispersion, relaxed 32 placings, and has a work of separation of 1.95 J/m² for this one", "BaSe₃ ends, before relaxing and in one cell of its face, in Se, BaSe at 1.4 Å, Se at 2.8 Å", "LaSe ends, before relaxing and in one cell of its face, in LaSe, LaSe at 3.0 Å"], "other_endings": [], "bonding": "shortest distance across 2.81 Å (La–Se, the film's atom first); contacts within 1.17 times their covalent radii and 0.7 Å of both atoms' shortest: La–Se 16.2 per nm² at 2.81–3.27 Å", "structure": {"cell_A": [[4.229, 0.0, 0.0], [0.0, 21.923, 0.0], [0.0, 0.0, 50.4]], "symbols": "Se Ba Se Se Se Ba Se Se Se Ba Se Se Se Ba Se Se Se Ba Se Se Se Ba Se Se Se Ba Se Se Se Ba Se Se Se Ba Se Se Se Ba Se Se Se Ba Se Se Se Ba Se Se Se Ba Se Se Se Ba Se Se Se Ba Se Se Se Ba Se Se Se Ba Se Se Se Ba Se Se Se Ba Se Se Se Ba Se Se Se Ba Se Se La Se La Se La Se La Se La Se La Se La Se La Se La Se La Se La Se La Se La Se La Se La Se La Se La Se La Se La Se La Se", "substrate_atoms": 84, "positions_from_the_learned_potential_A": [[2.11, 2.01, 6.69], [0.02, 0.09, 8.39], [0.78, 3.45, 7.99], [2.08, 4.96, 9.39], [2.17, 1.46, 10.47], [0.02, 3.71, 11.79], [3.5, 0.04, 11.87], [2.17, 5.91, 13.21], [2.06, 2.26, 14.07], [0.0, 0.0, 15.47], [0.72, 3.65, 15.47], [2.06, 5.05, 16.87], [2.17, 1.4, 17.73], [0.0, 3.65, 19.12], [3.5, 0.0, 19.12], [2.17, 5.91, 20.52], [2.06, 2.26, 21.38], [0.0, 0.0, 22.78], [0.72, 3.65, 22.78], [2.06, 5.05, 24.18], [2.17, 1.4, 25.03], [4.21, 3.67, 26.33], [3.53, 21.88, 26.39], [2.1, 5.82, 27.86], [2.65, 2.62, 29.12], [0.28, 0.15, 29.7], [3.79, 3.97, 30.82], [1.84, 7.13, 32.33], [2.11, 9.31, 6.69], [0.02, 7.4, 8.39], [0.78, 10.76, 7.99], [2.08, 12.26, 9.39], [2.17, 8.77, 10.47], [0.02, 11.02, 11.79], [3.5, 7.35, 11.87], [2.17, 13.22, 13.21], [2.06, 9.56, 14.07], [0.0, 7.31, 15.47], [0.72, 10.96, 15.47], [2.06, 12.36, 16.87], [2.17, 8.7, 17.73], [0.0, 10.96, 19.12], [3.5, 7.31, 19.12], [2.17, 13.22, 20.52], [2.06, 9.56, 21.38], [0.0, 7.31, 22.78], [0.72, 10.96, 22.78], [2.06, 12.36, 24.18], [2.17, 8.7, 25.03], [0.01, 10.86, 26.37], [3.43, 7.25, 26.44], [2.22, 13.08, 27.67], [1.94, 9.83, 29.07], [4.05, 7.45, 29.78], [1.86, 11.69, 30.69], [1.94, 14.39, 32.18], [2.11, 16.62, 6.69], [0.02, 14.7, 8.39], [0.78, 18.07, 7.99], [2.08, 19.57, 9.39], [2.17, 16.07, 10.47], [0.02, 18.33, 11.79], [3.5, 14.66, 11.87], [2.17, 20.53, 13.21], [2.06, 16.87, 14.07], [0.0, 14.62, 15.47], [0.72, 18.27, 15.47], [2.06, 19.67, 16.87], [2.17, 16.01, 17.73], [0.0, 18.27, 19.12], [3.5, 14.62, 19.12], [2.17, 20.53, 20.52], [2.06, 16.87, 21.38], [0.0, 14.62, 22.78], [0.72, 18.27, 22.78], [2.06, 19.67, 24.18], [2.17, 16.01, 25.03], [0.04, 18.22, 26.39], [3.53, 14.52, 26.27], [2.35, 20.38, 27.87], [2.05, 16.93, 28.86], [4.22, 14.6, 29.53], [1.77, 17.87, 31.08], [2.32, 21.51, 32.02], [1.9, 9.98, 43.42], [4.01, 12.17, 43.71], [4.01, 12.17, 40.55], [1.9, 9.98, 40.52], [1.88, 9.99, 37.5], [4.0, 12.13, 37.59], [4.0, 12.24, 32.91], [1.87, 10.35, 34.45], [1.9, 5.59, 43.42], [4.01, 7.79, 43.71], [4.01, 7.78, 40.55], [1.9, 5.59, 40.52], [1.86, 5.48, 37.17], [3.99, 7.78, 37.39], [3.96, 8.06, 34.19], [3.89, 5.19, 34.84], [1.9, 1.21, 43.42], [4.01, 3.4, 43.71], [4.01, 3.4, 40.55], [1.9, 1.21, 40.52], [1.91, 1.2, 37.52], [4.01, 3.34, 37.66], [1.72, 4.06, 32.89], [1.96, 1.63, 34.71], [1.9, 18.75, 43.42], [4.01, 20.94, 43.71], [4.01, 20.94, 40.55], [1.9, 18.75, 40.52], [1.9, 18.74, 37.41], [4.03, 20.93, 37.34], [0.07, 21.28, 34.03], [1.84, 18.63, 34.42], [1.9, 14.36, 43.42], [4.01, 16.55, 43.71], [4.01, 16.55, 40.55], [1.9, 14.36, 40.52], [1.9, 14.37, 37.1], [4.01, 16.62, 37.59], [3.91, 16.75, 32.99], [4.02, 14.42, 35.0]], "relaxed_positions_A": [[2.11, 2.01, 6.69], [0.02, 0.09, 8.39], [0.78, 3.45, 7.99], [2.08, 4.96, 9.39], [2.17, 1.46, 10.47], [0.02, 3.71, 11.79], [3.5, 0.04, 11.87], [2.17, 5.91, 13.21], [2.06, 2.26, 14.07], [0.0, 0.0, 15.47], [0.72, 3.65, 15.47], [2.06, 5.05, 16.87], [2.17, 1.4, 17.73], [0.0, 3.65, 19.12], [3.5, 0.0, 19.12], [2.17, 5.91, 20.52], [2.06, 2.26, 21.38], [0.0, 0.0, 22.78], [0.72, 3.65, 22.78], [2.06, 5.05, 24.18], [2.17, 1.4, 25.03], [4.19, 3.65, 26.29], [3.49, 21.91, 26.4], [2.13, 5.23, 28.13], [2.01, 2.76, 28.58], [-0.09, 0.77, 29.72], [4.12, 3.92, 31.37], [2.01, 7.28, 32.47], [2.11, 9.31, 6.69], [0.02, 7.4, 8.39], [0.78, 10.76, 7.99], [2.08, 12.26, 9.39], [2.17, 8.77, 10.47], [0.02, 11.02, 11.79], [3.5, 7.35, 11.87], [2.17, 13.22, 13.21], [2.06, 9.56, 14.07], [0.0, 7.31, 15.47], [0.72, 10.96, 15.47], [2.06, 12.36, 16.87], [2.17, 8.7, 17.73], [0.0, 10.96, 19.12], [3.5, 7.31, 19.12], [2.17, 13.22, 20.52], [2.06, 9.56, 21.38], [0.0, 7.31, 22.78], [0.72, 10.96, 22.78], [2.06, 12.36, 24.18], [2.17, 8.7, 25.03], [0.02, 10.64, 26.44], [3.27, 7.33, 26.61], [2.24, 13.04, 27.62], [2.1, 9.72, 29.19], [4.19, 7.07, 29.82], [1.93, 11.61, 30.73], [1.97, 14.47, 32.21], [2.11, 16.62, 6.69], [0.02, 14.7, 8.39], [0.78, 18.07, 7.99], [2.08, 19.57, 9.39], [2.17, 16.07, 10.47], [0.02, 18.33, 11.79], [3.5, 14.66, 11.87], [2.17, 20.53, 13.21], [2.06, 16.87, 14.07], [0.0, 14.62, 15.47], [0.72, 18.27, 15.47], [2.06, 19.67, 16.87], [2.17, 16.01, 17.73], [0.0, 18.27, 19.12], [3.5, 14.62, 19.12], [2.17, 20.53, 20.52], [2.06, 16.87, 21.38], [0.0, 14.62, 22.78], [0.72, 18.27, 22.78], [2.06, 19.67, 24.18], [2.17, 16.01, 25.03], [-0.02, 18.36, 26.48], [3.53, 14.52, 26.25], [2.19, 20.62, 27.94], [2.09, 16.89, 28.86], [4.25, 14.53, 29.5], [1.89, 17.91, 31.03], [2.02, 21.46, 31.9], [1.96, 10.07, 43.52], [4.07, 12.26, 43.82], [4.07, 12.26, 40.66], [1.96, 10.07, 40.62], [1.96, 10.16, 37.61], [4.07, 12.28, 37.7], [4.05, 12.3, 32.93], [1.97, 10.51, 34.59], [1.96, 5.69, 43.52], [4.07, 7.88, 43.82], [4.07, 7.88, 40.66], [1.96, 5.69, 40.62], [1.97, 5.61, 37.44], [4.07, 7.98, 37.54], [4.11, 8.18, 34.26], [4.11, 5.42, 35.16], [1.96, 1.3, 43.52], [4.07, 3.49, 43.82], [4.07, 3.49, 40.66], [1.96, 1.3, 40.62], [1.96, 1.27, 37.61], [4.07, 3.39, 37.76], [2.0, 4.18, 33.2], [2.0, 1.49, 34.78], [1.96, 18.84, 43.52], [4.07, 21.03, 43.82], [4.07, 21.03, 40.66], [1.96, 18.84, 40.62], [1.95, 18.8, 37.5], [4.07, 20.98, 37.45], [-0.1, 21.3, 33.89], [1.92, 18.67, 34.48], [1.96, 14.46, 43.52], [4.07, 16.65, 43.82], [4.07, 16.65, 40.66], [1.96, 14.45, 40.62], [1.95, 14.47, 37.16], [4.07, 16.67, 37.69], [4.01, 16.77, 33.01], [4.07, 14.49, 35.02]], "largest_force_eV_per_A": 0.07}, "notes_on_the_results": {"warnings": ["The joined cell has rearranged, moving an atom of Se in BaSe₃ by 3.6 Å and an atom of La in LaSe by 2.7 Å, and another search could end elsewhere.", "The crystals have begun to react or mix, and the values include that. These atoms have lost at least half of their shortest bonds to their own crystal, and are bonded to the other: 6 Se of BaSe₃ (from Se to La)."]}, "run_times": ["structure search with the learned potential PET-MAD and D3 (124 atoms): 324 s on 16 vCPUs (AMD EPYC).", "r²SCAN+rVV10 potentials and edges of a bulk crystal in our DFT code (8 atoms): 6 s on 16 vCPUs (AMD EPYC).", "HSE06 band edges of a bulk crystal in our DFT code (8 atoms): 23 s on 16 vCPUs (AMD EPYC).", "r²SCAN+rVV10 relaxation of a slab in our DFT code, 3 runs (40 to 124 atoms): 47 to 1,094 s each on 16 vCPUs (Intel Xeon).", "r²SCAN+rVV10 single point of a slab in our DFT code, 3 runs (40 to 124 atoms): 34 to 621 s each on 16 vCPUs (Intel Xeon)."]}